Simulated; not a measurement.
{"series": "Au clusters on bare β-Si₃N₄(0001)", "what_changes": "the number of atoms", "about": "These values are gathered from the members' own records, and the series may have further members that aren't given here. A pair of members is compared in the methods that have both. The methods disagree on it if two put it in opposite orders, each by more than any stated margin, and it's otherwise too close to tell if one is within that margin. Signs are counted likewise. A percentage is null where the mean size is within the margin. Agreement between methods doesn't show that they're right.", "quantities": [{"quantity": "heaped less flat, for the whole cluster (positive if flat is lower), in eV", "methods_and_checks": ["Slab DFT in our DFT code, on the lowest flat and heaped clusters that a search with learned potentials and DFT found. Each semilocal method relaxed those, and any hybrid's or VASP's values are single points. A positive binding is a gain. One that breaks or much stretches a bond of the slab counts as reacted, and is used only where no other was found, or where most clusters react. A cluster is heaped if an atom sits on top of others, or stands over 1.2 Å above one and clearly further from the slab, so an upright one counts. Any other is called flat, and can be tilted, puckered or even three-dimensional. Either may be a saddle. This method missed our own marks against measurements. In r²SCAN+rVV10, dimers' binding on metals had a median error of 47% (0.09 eV; always guessing the measured median gives 34%), too strong in 6 of 14, with the right sign in 10 of 11 changes over 0.1 eV. Lone atoms' binding, nearly all on metals, had a median error of 26% (0.53 eV; always guessing the measured median gives 15%), too strong in 21 of 26, with the right sign in 48 of 62 changes over 0.1 eV. Whether the flat cluster of six is the lower gave the observed wetting in 50 of 59 pairs, and wrongly said 'wets' in 9 and 'does not wet' in 0, while guessing that metals alone are wetted gets 50. No nitride, silica or passivated face was among these. The search can miss a form's lowest cluster, and the slab, its mesh or a sheet's cell can be too small. A search of twice the effort from another seed, on 25 random pairs whose surface mostly stays intact, ended over 0.1 eV lower for 8 of 129 structures and as much higher for 1 (by at most 1.2 eV, or 11% of that one's binding against free atoms). It found 6 forms that the first hadn't, and missed 3. With a denser mesh (and a metal one layer thicker) or a wider sheet, the binding per atom of 12 clusters of four against free atoms moved by at most 0.09 eV (2%). Heaped less flat moved by at most 0.11 eV (10% of its mean size), but for one case whose new search missed the lowest heap, by 2.0 eV."], "members": [{"member": "2 atoms", "note": "Its flat form's atoms differ in height by 1.1 Å, so that form isn't a level layer. In PBEsol its lone adatom is another, from a wider search.", "r²SCAN+rVV10": 0.82, "PBEsol": 0.85, "rev-vdW-DF2": 0.68, "HSE06+D3(BJ)": 0.76}, {"member": "3 atoms", "note": "Its flat form's atoms differ in height by 0.8 Å, so that form isn't a level layer. In PBEsol its lone adatom is another, from a wider search.", "r²SCAN+rVV10": 0.85, "PBEsol": 0.8, "rev-vdW-DF2": 0.73}, {"member": "4 atoms", "note": "Its flat form's atoms differ in height by 1.0 Å, so that form isn't a level layer. In PBEsol its lone adatom is another, from a wider search.", "r²SCAN+rVV10": -0.18, "PBEsol": -0.08, "rev-vdW-DF2": 0.01, "HSE06+D3(BJ)": -0.09}, {"member": "5 atoms", "note": "Its flat form's atoms differ in height by 1.6 Å, so that form isn't a level layer. In PBEsol its lone adatom is another, from a wider search.", "r²SCAN+rVV10": -0.02, "PBEsol": -0.02, "rev-vdW-DF2": -0.08}, {"member": "6 atoms", "note": "Its flat form's atoms differ in height by 1.5 Å, so that form isn't a level layer. In PBEsol its lone adatom is another, from a wider search.", "r²SCAN+rVV10": -0.22, "PBEsol": -0.13, "rev-vdW-DF2": -0.17, "HSE06+D3(BJ)": -0.22}], "agreement": {"margin": 0.05, "all methods": {"on_each_member's_sign": {"agree": 3, "disagree": 0, "too_close_to_tell": 2}, "on_each_pair's_order": {"agree": 7, "disagree": 1, "too_close_to_tell": 2}}, "PBEsol against r²SCAN+rVV10": {"on_each_member's_sign": {"agree": 4, "disagree": 0, "too_close_to_tell": 1}, "on_each_pair's_order": {"agree": 8, "disagree": 0, "too_close_to_tell": 2}, "mean_difference": 0.034, "mean_absolute_difference_as_percent_of_the_mean_size": 12.9, "mean_absolute_difference_in_changes_between_members_as_percent_of_their_mean_size": 12.4}, "rev-vdW-DF2 against r²SCAN+rVV10": {"on_each_member's_sign": {"agree": 3, "disagree": 0, "too_close_to_tell": 2}, "on_each_pair's_order": {"agree": 7, "disagree": 1, "too_close_to_tell": 2}, "mean_difference": -0.016, "mean_absolute_difference_as_percent_of_the_mean_size": 26.8, "mean_absolute_difference_in_changes_between_members_as_percent_of_their_mean_size": 26.4}, "HSE06+D3(BJ) against r²SCAN+rVV10": {"on_each_member's_sign": {"agree": 3, "disagree": 0}, "on_each_pair's_order": {"agree": 2, "disagree": 0, "too_close_to_tell": 1}, "mean_difference": 0.01, "mean_absolute_difference_as_percent_of_the_mean_size": 12.3, "mean_absolute_difference_in_changes_between_members_as_percent_of_their_mean_size": 14.4}}}, {"quantity": "binding of the last atom, against a lone adatom, in eV", "methods_and_checks": ["Slab DFT in our DFT code, on the lowest flat and heaped clusters that a search with learned potentials and DFT found. Each semilocal method relaxed those, and any hybrid's or VASP's values are single points. A positive binding is a gain. One that breaks or much stretches a bond of the slab counts as reacted, and is used only where no other was found, or where most clusters react. A cluster is heaped if an atom sits on top of others, or stands over 1.2 Å above one and clearly further from the slab, so an upright one counts. Any other is called flat, and can be tilted, puckered or even three-dimensional. Either may be a saddle. This method missed our own marks against measurements. In r²SCAN+rVV10, dimers' binding on metals had a median error of 47% (0.09 eV; always guessing the measured median gives 34%), too strong in 6 of 14, with the right sign in 10 of 11 changes over 0.1 eV. Lone atoms' binding, nearly all on metals, had a median error of 26% (0.53 eV; always guessing the measured median gives 15%), too strong in 21 of 26, with the right sign in 48 of 62 changes over 0.1 eV. Whether the flat cluster of six is the lower gave the observed wetting in 50 of 59 pairs, and wrongly said 'wets' in 9 and 'does not wet' in 0, while guessing that metals alone are wetted gets 50. No nitride, silica or passivated face was among these. The search can miss a form's lowest cluster, and the slab, its mesh or a sheet's cell can be too small. A search of twice the effort from another seed, on 25 random pairs whose surface mostly stays intact, ended over 0.1 eV lower for 8 of 129 structures and as much higher for 1 (by at most 1.2 eV, or 11% of that one's binding against free atoms). It found 6 forms that the first hadn't, and missed 3. With a denser mesh (and a metal one layer thicker) or a wider sheet, the binding per atom of 12 clusters of four against free atoms moved by at most 0.09 eV (2%). Heaped less flat moved by at most 0.11 eV (10% of its mean size), but for one case whose new search missed the lowest heap, by 2.0 eV."], "members": [{"member": "2 atoms", "note": "Its flat form's atoms differ in height by 1.1 Å, so that form isn't a level layer. In PBEsol its lone adatom is another, from a wider search.", "r²SCAN+rVV10": 1.01, "PBEsol": 0.84, "rev-vdW-DF2": 1.0, "HSE06+D3(BJ)": 1.08}, {"member": "3 atoms", "note": "Its flat form's atoms differ in height by 0.8 Å, so that form isn't a level layer. In PBEsol its lone adatom is another, from a wider search.", "r²SCAN+rVV10": 0.87, "PBEsol": 0.66, "rev-vdW-DF2": 0.78}, {"member": "4 atoms", "note": "Its flat form's atoms differ in height by 1.0 Å, so that form isn't a level layer. In PBEsol its lone adatom is another, from a wider search.", "r²SCAN+rVV10": 0.59, "PBEsol": 0.51, "rev-vdW-DF2": 0.56}, {"member": "5 atoms", "note": "Its flat form's atoms differ in height by 1.6 Å, so that form isn't a level layer. In PBEsol its lone adatom is another, from a wider search.", "r²SCAN+rVV10": 0.6, "PBEsol": 0.51, "rev-vdW-DF2": 0.66}, {"member": "6 atoms", "note": "Its flat form's atoms differ in height by 1.5 Å, so that form isn't a level layer. In PBEsol its lone adatom is another, from a wider search.", "r²SCAN+rVV10": 0.63, "PBEsol": 0.53, "rev-vdW-DF2": 0.68}], "agreement": {"margin": 0.05, "all methods": {"on_each_member's_sign": {"agree": 5, "disagree": 0}, "on_each_pair's_order": {"agree": 7, "disagree": 0, "too_close_to_tell": 3}}, "PBEsol against r²SCAN+rVV10": {"on_each_member's_sign": {"agree": 5, "disagree": 0}, "on_each_pair's_order": {"agree": 7, "disagree": 0, "too_close_to_tell": 3}, "mean_difference": -0.13, "mean_absolute_difference_as_percent_of_the_mean_size": 17.6, "mean_absolute_difference_in_changes_between_members_as_percent_of_their_mean_size": 30.6}, "rev-vdW-DF2 against r²SCAN+rVV10": {"on_each_member's_sign": {"agree": 5, "disagree": 0}, "on_each_pair's_order": {"agree": 7, "disagree": 0, "too_close_to_tell": 3}, "mean_difference": -0.004, "mean_absolute_difference_as_percent_of_the_mean_size": 6.5, "mean_absolute_difference_in_changes_between_members_as_percent_of_their_mean_size": 34.2}}}, {"quantity": "energy per atom over the bulk metal, in eV", "methods_and_checks": ["Slab DFT in our DFT code, on the lowest flat and heaped clusters that a search with learned potentials and DFT found. Each semilocal method relaxed those, and any hybrid's or VASP's values are single points. A positive binding is a gain. One that breaks or much stretches a bond of the slab counts as reacted, and is used only where no other was found, or where most clusters react. A cluster is heaped if an atom sits on top of others, or stands over 1.2 Å above one and clearly further from the slab, so an upright one counts. Any other is called flat, and can be tilted, puckered or even three-dimensional. Either may be a saddle. This method missed our own marks against measurements. In r²SCAN+rVV10, dimers' binding on metals had a median error of 47% (0.09 eV; always guessing the measured median gives 34%), too strong in 6 of 14, with the right sign in 10 of 11 changes over 0.1 eV. Lone atoms' binding, nearly all on metals, had a median error of 26% (0.53 eV; always guessing the measured median gives 15%), too strong in 21 of 26, with the right sign in 48 of 62 changes over 0.1 eV. Whether the flat cluster of six is the lower gave the observed wetting in 50 of 59 pairs, and wrongly said 'wets' in 9 and 'does not wet' in 0, while guessing that metals alone are wetted gets 50. No nitride, silica or passivated face was among these. The search can miss a form's lowest cluster, and the slab, its mesh or a sheet's cell can be too small. A search of twice the effort from another seed, on 25 random pairs whose surface mostly stays intact, ended over 0.1 eV lower for 8 of 129 structures and as much higher for 1 (by at most 1.2 eV, or 11% of that one's binding against free atoms). It found 6 forms that the first hadn't, and missed 3. With a denser mesh (and a metal one layer thicker) or a wider sheet, the binding per atom of 12 clusters of four against free atoms moved by at most 0.09 eV (2%). Heaped less flat moved by at most 0.11 eV (10% of its mean size), but for one case whose new search missed the lowest heap, by 2.0 eV."], "members": [{"member": "2 atoms", "note": "Its flat form's atoms differ in height by 1.1 Å, so that form isn't a level layer. In PBEsol its lone adatom is another, from a wider search.", "r²SCAN+rVV10": 0.53, "PBEsol": 0.46, "rev-vdW-DF2": 0.4}, {"member": "3 atoms", "note": "Its flat form's atoms differ in height by 0.8 Å, so that form isn't a level layer. In PBEsol its lone adatom is another, from a wider search.", "r²SCAN+rVV10": 0.41, "PBEsol": 0.38, "rev-vdW-DF2": 0.3}, {"member": "4 atoms", "note": "Its flat form's atoms differ in height by 1.0 Å, so that form isn't a level layer. In PBEsol its lone adatom is another, from a wider search.", "r²SCAN+rVV10": 0.42, "PBEsol": 0.38, "rev-vdW-DF2": 0.31}, {"member": "5 atoms", "note": "Its flat form's atoms differ in height by 1.6 Å, so that form isn't a level layer. In PBEsol its lone adatom is another, from a wider search.", "r²SCAN+rVV10": 0.42, "PBEsol": 0.38, "rev-vdW-DF2": 0.29}, {"member": "6 atoms", "note": "Its flat form's atoms differ in height by 1.5 Å, so that form isn't a level layer. In PBEsol its lone adatom is another, from a wider search.", "r²SCAN+rVV10": 0.42, "PBEsol": 0.37, "rev-vdW-DF2": 0.28}], "agreement": {"margin": 0.04, "all methods": {"on_each_member's_sign": {"agree": 5, "disagree": 0}, "on_each_pair's_order": {"agree": 4, "disagree": 0, "too_close_to_tell": 6}}, "PBEsol against r²SCAN+rVV10": {"on_each_member's_sign": {"agree": 5, "disagree": 0}, "on_each_pair's_order": {"agree": 4, "disagree": 0, "too_close_to_tell": 6}, "mean_difference": -0.046, "mean_absolute_difference_as_percent_of_the_mean_size": 10.5, "mean_absolute_difference_in_changes_between_members_as_percent_of_their_mean_size": 37.5}, "rev-vdW-DF2 against r²SCAN+rVV10": {"on_each_member's_sign": {"agree": 5, "disagree": 0}, "on_each_pair's_order": {"agree": 4, "disagree": 0, "too_close_to_tell": 6}, "mean_difference": -0.124, "mean_absolute_difference_as_percent_of_the_mean_size": 28.2, "mean_absolute_difference_in_changes_between_members_as_percent_of_their_mean_size": 33.3}}}]}